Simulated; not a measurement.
{"property": "nucleation of a metal on a surface: a small cluster, flat against heaped", "metal": "Cu", "atoms": 4, "substrate": "bare TiN(100)", "series": ["Cu clusters on bare TiN(100), by the number of atoms", "Clusters of 4 atoms on bare TiN(100), by the metal", "Clusters of 4 Cu atoms, by the substrate"], "slab": "The slab was cut from the bulk crystal, with 4 atomic layers. The lowest 2 are held at the bulk's places. Its cell has 104 atoms. ", "method": "Plane-wave PAW DFT, with a dipole correction, a 3×3 k-mesh and 0.15 eV of Gaussian smearing, from which the energies are extrapolated to none. r²SCAN+rVV10 (cutoff 510 eV) chose the structures. RPBE (510 eV) and PBEsol (510 eV) relaxed those again wherever they give a value, with no wider search. All are on r²SCAN+rVV10's lattice. In the DFT code each final energy had a search for lower electronic states with collinear spins, which doesn't try every magnetic order. There is no spin–orbit, zero-point or thermal term, and no vibrations were calculated. The free atom is in each method's lowest state, which needn't be the real atom's.", "search": "The learned potentials PET-MAD-S v1.6.0 and PET-OMat-S v1.0.0 (with D3) and a third one relaxed 450 random, grown and altered starts, and any that split or came within 4.3 Å of its periodic image was dropped. r²SCAN+rVV10 at 450 eV on a 2×2 k-mesh shifted off Γ began to relax 18 of their low structures, and went on with 5, of which 3 had the full settings. A potential also chose some of the relaxations' steps, but every structure here ends on DFT's own forces (at most 0.06 eV/Å, or 0.08 in the other relaxed methods).", "definitions": "A cluster is heaped if an atom sits on top of others, or stands over 1.2 Å above one and clearly further from the slab, so an upright one counts. Any other is called flat, and can be tilted, puckered or even three-dimensional. Either may be a saddle. One under which a bond of the slab has parted counts apart, as reacted. Reactions, alloying and defects weren't searched for. But for their difference, the energies are of the lower of flat and heaped, and a positive binding is a gain.", "known_errors": "This method missed our own marks against measurements. In r²SCAN+rVV10, dimers' binding on metals had a median error of 47% (0.09 eV; always guessing the measured median gives 34%), too strong in 6 of 14, with the right sign in 10 of 11 changes over 0.1 eV. Lone atoms' binding, nearly all on metals, had a median error of 26% (0.53 eV; always guessing the measured median gives 15%), too strong in 21 of 26, with the right sign in 48 of 62 changes over 0.1 eV. Whether the flat cluster of six is the lower gave the observed wetting in 50 of 59 pairs, and wrongly said 'wets' in 9 and 'does not wet' in 0, while guessing that metals alone are wetted gets 50. No nitride, silica or passivated face was among these. A search of twice the effort from another seed, on 25 random pairs of this sort, ended over 0.1 eV lower for 8 of 129 structures and as much higher for 1 (by at most 1.2 eV, or 11% of that one's binding against free atoms). It found 6 forms that the first hadn't, and missed 3. With a denser mesh (and a metal one layer thicker) or a wider sheet, the binding per atom of 12 clusters of four against free atoms moved by at most 0.09 eV (2%). Heaped less flat moved by at most 0.11 eV (10% of its mean size), but for one case whose new search missed the lowest heap, by 2.0 eV.", "energies_eV": {"heaped less flat, for the whole cluster (positive if flat is lower)": {"r²SCAN+rVV10": -0.04, "RPBE": 0.04, "PBEsol": -0.12}, "binding per atom, against lone adatoms": {"r²SCAN+rVV10": 0.88, "RPBE": 0.65, "PBEsol": 0.89}, "binding of the last atom, against a lone adatom": {"r²SCAN+rVV10": 1.39, "RPBE": 1.06, "PBEsol": 1.42}, "energy per atom over the bulk metal": {"r²SCAN+rVV10": 1.3, "RPBE": 1.09, "PBEsol": 1.26}, "binding per atom, against free atoms": {"r²SCAN+rVV10": 2.83, "RPBE": 1.95, "PBEsol": 2.82}, "binding against two clusters, of 2 and 2 atoms": {"r²SCAN+rVV10": 1.26, "RPBE": 1.12, "PBEsol": 1.23}}, "agreement_on_the_sign": {"heaped less flat, for the whole cluster (positive if flat is lower)": "too close to tell, as a value is within 0.05 eV of zero", "binding per atom, against lone adatoms": "all 3 methods agree"}, "structures_in_r²SCAN+rVV10": {"surface_cell_ang": [[10.77, 0.0], [0.0, 10.77]], "flat": {"shape": "planar", "raised_atoms": 0, "distances_between_neighbours_ang": [2.32, 2.42, 2.42, 2.42, 2.42], "each_atom's_nearest_in_the_slab_ang": ["N 2.65, Ti 2.76, Ti 2.76, N 2.92", "N 2.08", "N 2.66, Ti 2.76, Ti 2.76, N 2.92", "N 2.07"], "heights_over_the_clean_slab's_highest_atom_but_H_ang": [2.22, 1.91, 2.22, 1.91], "largest_move_of_a_slab_atom_but_H_ang": 0.16, "bader_charge_e": -0.5, "atoms'_Hirshfeld_moments_muB": [0.0, 0.0, 0.0, 0.0], "moment_of_the_cell_muB": 0.0, "work_function_eV": 3.88, "binding_within_the_cluster_lifted_off_and_frozen_eV": 6.63, "binding_of_that_frozen_cluster_to_the_slab_eV": 4.66, "distance_to_its_periodic_image_ang": 7.6, "atoms_from_its_middle_ang": ["Cu 0.64 0.96 0.15", "Cu -1.75 1.17 -0.16", "Cu -0.64 -0.96 0.16", "Cu 1.75 -1.17 -0.16"], "nearest_slab_atoms_ang": ["N 2.51 -1.67 -2.02", "N -2.51 1.67 -2.02", "Ti 0.37 -2.10 -2.14", "Ti -0.37 2.11 -2.14", "Ti -2.09 -0.46 -2.14", "Ti 2.09 0.47 -2.14", "N 0.00 0.00 -2.23", "N -1.68 -2.51 -2.09", "N 1.68 2.52 -2.09"]}, "heaped": {"shape": "three-dimensional", "raised_atoms": 1, "distances_between_neighbours_ang": [2.27, 2.34, 2.34, 2.43, 2.43], "each_atom's_nearest_in_the_slab_ang": ["N 1.94", "N 1.89", "Ti 3.44", "N 1.94"], "heights_over_the_clean_slab's_highest_atom_but_H_ang": [1.86, 1.8, 3.29, 1.86], "largest_move_of_a_slab_atom_but_H_ang": 0.1, "bader_charge_e": -0.19, "atoms'_Hirshfeld_moments_muB": [0.0, 0.0, 0.0, 0.0], "moment_of_the_cell_muB": 0.0, "work_function_eV": 3.72, "binding_within_the_cluster_lifted_off_and_frozen_eV": 6.32, "binding_of_that_frozen_cluster_to_the_slab_eV": 5.01, "distance_to_its_periodic_image_ang": 7.2, "atoms_from_its_middle_ang": ["Cu -1.74 -0.72 -0.34", "Cu -0.24 1.20 -0.40", "Cu 0.10 -0.49 1.09", "Cu 1.88 0.01 -0.34"], "nearest_slab_atoms_ang": ["N -0.29 1.45 -2.28", "N -1.95 -1.12 -2.23", "N 2.23 -0.28 -2.23", "Ti 1.82 1.89 -2.29", "Ti -2.40 1.05 -2.29", "Ti 0.15 -0.76 -2.33", "Ti -0.70 3.53 -2.33", "Ti -4.03 -1.50 -2.33", "Ti 4.30 0.17 -2.34", "Ti 2.64 -2.36 -2.35", "Ti -1.53 -3.20 -2.35"]}}, "lone_adatom": {"binding_against_the_free_atom_eV": {"r²SCAN+rVV10": 1.95, "RPBE": 1.3, "PBEsol": 1.92}, "in_r²SCAN+rVV10": {"each_atom's_nearest_in_the_slab_ang": ["N 1.99"], "heights_over_the_clean_slab's_highest_atom_but_H_ang": [1.87], "largest_move_of_a_slab_atom_but_H_ang": 0.08, "bader_charge_e": -0.27, "atoms'_Hirshfeld_moments_muB": [0.0], "moment_of_the_cell_muB": 0.0, "work_function_eV": 3.49}}, "free_atom's_unpaired_electrons": {"r²SCAN+rVV10": 1.0, "RPBE": 1.0, "PBEsol": 1.0}, "bulk_metal_cohesive_energy_eV": {"r²SCAN+rVV10": 4.14, "RPBE": 3.04, "PBEsol": 4.08}, "clean_slab_in_r²SCAN+rVV10": {"work_function_eV": 2.77}, "other_runs": "Those of the lone adatom, the clean slab and the other references are in this pair's record of two atoms, and each smaller cluster's in its own.", "run_times": ["relaxations with a learned potential, and not DFT, 5 runs (108 atoms): 1 to 17 s each on one shared H100.", "search for a cluster's structures on the learned potential PET-MAD-S v1.6.0 (108 atoms): 294 s on 8 vCPUs (Intel Xeon).", "search for a cluster's structures on the learned potential PET-OMat-S v1.0.0 (108 atoms): 199 s on 8 vCPUs (AMD EPYC).", "r²SCAN+rVV10 points of a first look at a cluster, in the DFT code, 7 runs (108 atoms): 78 to 117 s each on 8 vCPUs (AMD EPYC).", "r²SCAN+rVV10 points of a first look at a cluster (first steps chosen on PET-OMat-S v1.0.0, corrected to them), in the DFT code, 5 runs (108 atoms): 81 to 110 s each on 8 vCPUs (AMD EPYC).", "r²SCAN+rVV10 points of a first look at a cluster (first steps chosen on PET-MAD-S v1.6.0, corrected to them), in the DFT code, 6 runs (108 atoms): 82 to 113 s each on 8 vCPUs (AMD EPYC).", "r²SCAN+rVV10 points that relax a cluster, with the search for lower states, in the DFT code (108 atoms): 365 s on 32 vCPUs (AMD EPYC).", "r²SCAN+rVV10 points that relax a cluster, with the search for lower states (first steps chosen on PET-MAD-S v1.6.0, corrected to them), in the DFT code, 2 runs (108 atoms): 383 to 414 s each on 32 vCPUs (AMD EPYC).", "RPBE points that relax a cluster, with the search for lower states, in the DFT code (108 atoms): 237 s on 32 vCPUs (AMD EPYC).", "PBEsol points that relax a cluster, with the search for lower states, in the DFT code (108 atoms): 204 s on 32 vCPUs (AMD EPYC).", "r²SCAN+rVV10 single points of a cluster lifted off its slab, with the search for lower states, in the DFT code, 2 runs (4 atoms): 50 to 154 s each on 8 vCPUs (AMD EPYC).", "RPBE points that relax a cluster, with the search for lower states (first steps chosen on PET-MAD-S v1.6.0, corrected to them), in the DFT code (108 atoms): 230 s on 32 vCPUs (AMD EPYC).", "PBEsol points that relax a cluster, with the search for lower states (first steps chosen on PET-MAD-S v1.6.0, corrected to them), in the DFT code (108 atoms): 258 s on 32 vCPUs (AMD EPYC)."]}